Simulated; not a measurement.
{"title": "Ordered monolayers of R–PO(OH)₂ (R = biphenyl-4-yl) on bare Ag(111)", "method": "Plane-wave PAW DFT in VASP 6.6.1, at 0 K with no vibrations. rev-vdW-DF2 relaxed the structures, and r²SCAN+rVV10, optB88-vdW and BEEF-vdW are single points on those. The three vdW-DFs use VASP's recommended PAW datasets at 500 eV, and r²SCAN+rVV10 harder ones at 600 eV. The single points have real-space projectors, a dipole correction and on a metal a finer mesh of k-points than the relaxations. Smearing is Gaussian, of 0.15 eV on a metal and otherwise 0.03, and energies are extrapolated to none. At each density, rigid molecules with extended chains were packed from random starts, the learned potential PET-MAD-S with D3 relaxed and varied the best of those, and DFT relaxed the lowest few. The free molecule is the lowest of up to four conformers, with its chain extended. A second search on the potential began from the lowest arrangements of the heads and their protons that it had found with ethyl tails.", "known_errors": "This kind of calculation missed our marks against measured monolayers, each of which was compared at its measured density, or else at the one with the lowest energy per molecule. For 33 layers the change of work function was off by 0.5 to 0.6 eV (69 to 87%, by the functional), mostly too negative, which is about as poor as guessing one value. Only 8 of those were measured from a clean face, and there rev-vdW-DF2 was off by 0.4 eV (56%). The tilts of 22 were off by 23° (109%), mostly too large. The thicknesses of 13 were off by 18%, and the densities of 18 by 19%, both mostly too small. The energies are unchecked. A second, harder search of 55 random layers found a packing over 0.1 eV lower for 3 of them, by up to 0.3 eV (16%). It moved their changes of work function, which depend strongly on the packing, by about 0.14 eV (12%) on average, and by up to 1.6 eV. Finer k-points moved 16 layers' energies by at most 0.02 eV (0.3% on average). The layer is a perfect crystal with at most three molecules in its cell, on a flat face. So small a cell can space the heads unevenly, which overstates a layer's crowding. A real layer has disordered chains, domains and pinholes, and may rebuild the face, as thiolates do on Cu, Ag and Au by binding adatoms. The search started from the stated form of the head, with acidic protons free to move, so another form may be lower. No barrier to forming the layer, or to its falling apart, was calculated. The energies leave out the entropy that a gas loses on binding, and any solvent, so they don't by themselves say which density forms. ", "face": {"name": "bare Ag(111)", "made": "The slab was cut from the bulk crystal, with 4 atomic layers. The lowest 2 are held at the bulk's places. It keeps the lattice constants of r²SCAN+rVV10, and was relaxed again in each layer's own cell."}, "molecule": {"formula": "C₁₂H₁₁O₃P", "smiles": "OP(=O)(O)c1ccc(cc1)c1ccccc1", "R": "biphenyl-4-yl"}, "equation": "R–PO(OH)₂ → RPO₃H* + ½ H₂", "notation": "* marks what is on the face, and a negative energy is downhill from the clean face and the gas. A tilt is from the face's normal, and the thickness runs from the clean face's highest atom to each molecule's highest, both other than H, and is averaged over the cell's molecules. The change of work function is that of the vacuum level over the face, against that under the slab.", "layers": [{"molecules_per_nm²": 4.63, "area_per_molecule_Å²": 21.6, "molecules_in_the_cell": 2, "k_points": "5×8", "energy_of_the_equation_per_molecule_eV": {"rev-vdW-DF2": -1.74, "r²SCAN+rVV10": -2.07, "optB88-vdW": -2.17, "BEEF-vdW": -1.13}, "energy_per_area_in_rev-vdW-DF2_eV_per_nm²": -8.0, "change_of_work_function_eV": {"rev-vdW-DF2": -0.94, "r²SCAN+rVV10": -0.85, "optB88-vdW": -0.91, "BEEF-vdW": -0.69}, "work_function_of_the_clean_slab_eV": {"rev-vdW-DF2": 4.78, "r²SCAN+rVV10": 4.53, "optB88-vdW": 4.79, "BEEF-vdW": 4.65}, "tilt_of_each_tail_degrees": [1, 0], "thickness_Å": 11.7, "each_molecule's_bonds_to_the_face_Å": ["O–Ag 2.22, O–Ag 2.33, O–Ag 2.44", "O–Ag 2.22, O–Ag 2.33, O–Ag 2.44"], "packings_relaxed_with_the_potential": 236, "DFT's_other_packings_above_it_eV_per_molecule": [0.06, 0.08, 0.14]}, {"molecules_per_nm²": 3.97, "area_per_molecule_Å²": 25.2, "molecules_in_the_cell": 2, "k_points": "4×9", "energy_of_the_equation_per_molecule_eV": {"rev-vdW-DF2": -1.72, "r²SCAN+rVV10": -2.05, "optB88-vdW": -2.13, "BEEF-vdW": -1.13}, "energy_per_area_in_rev-vdW-DF2_eV_per_nm²": -6.8, "change_of_work_function_eV": {"rev-vdW-DF2": -0.66, "r²SCAN+rVV10": -0.62, "optB88-vdW": -0.63, "BEEF-vdW": -0.45}, "work_function_of_the_clean_slab_eV": {"rev-vdW-DF2": 4.8, "r²SCAN+rVV10": 4.55, "optB88-vdW": 4.81, "BEEF-vdW": 4.67}, "tilt_of_each_tail_degrees": [32, 38], "thickness_Å": 10.3, "each_molecule's_bonds_to_the_face_Å": ["O–Ag 2.28, O–Ag 2.44", "O–Ag 2.32, O–Ag 2.41, O–Ag 2.46, O–Ag 2.49"], "packings_relaxed_with_the_potential": 240, "DFT's_other_packings_above_it_eV_per_molecule": [0.09, 0.1, 0.14]}, {"molecules_per_nm²": 3.47, "area_per_molecule_Å²": 28.8, "molecules_in_the_cell": 1, "k_points": "7×8", "energy_of_the_equation_per_molecule_eV": {"rev-vdW-DF2": -1.58, "r²SCAN+rVV10": -1.9, "optB88-vdW": -1.97, "BEEF-vdW": -1.17}, "energy_per_area_in_rev-vdW-DF2_eV_per_nm²": -5.5, "change_of_work_function_eV": {"rev-vdW-DF2": -0.63, "r²SCAN+rVV10": -0.6, "optB88-vdW": -0.61, "BEEF-vdW": -0.45}, "work_function_of_the_clean_slab_eV": {"rev-vdW-DF2": 4.81, "r²SCAN+rVV10": 4.57, "optB88-vdW": 4.82, "BEEF-vdW": 4.68}, "tilt_of_each_tail_degrees": [34], "thickness_Å": 10.3, "each_molecule's_bonds_to_the_face_Å": ["O–Ag 2.33, O–Ag 2.36, O–Ag 2.46"], "packings_relaxed_with_the_potential": 235, "DFT's_other_packings_above_it_eV_per_molecule": [0.0, 0.09, 0.1]}], "between_the_densities": {"molecules_per_nm²_with_the_lowest_energy_per_molecule": {"rev-vdW-DF2": 4.63, "r²SCAN+rVV10": 4.63, "optB88-vdW": 4.63, "BEEF-vdW": 3.47}, "one_density_is_within_0.05_eV_of_the_lowest_in_every_method": true, "energy_of_each_added_molecule_eV": {"from 3.47 to 3.97 per nm²": {"rev-vdW-DF2": -2.6, "r²SCAN+rVV10": -3.1, "optB88-vdW": -3.3, "BEEF-vdW": -0.9}, "from 3.97 to 4.63 per nm²": {"rev-vdW-DF2": -1.9, "r²SCAN+rVV10": -2.2, "optB88-vdW": -2.3, "BEEF-vdW": -1.1}}, "note": "An added molecule's energy is a small difference between two layers, which magnifies their errors several times."}, "structure_of_one_layer": {"molecules_per_nm²": 4.63, "cell_Å": [[-8.648, 0.0, 0.0], [0.0, -4.993, 0.0], [0.0, 0.0, 36.0]], "atoms_Å": ["Ag -2.88 -3.33 1.00 held", "Ag -1.44 -4.16 3.35 held", "Ag 0.00 -5.01 5.73", "Ag -7.20 -0.86 8.08", "Ag 0.00 -3.33 1.00 held", "Ag -7.21 -4.16 3.35 held", "Ag -5.77 -5.00 5.74", "Ag -4.34 -0.84 8.05", "Ag -1.44 -0.83 1.00 held", "Ag 0.00 -1.66 3.35 held", "Ag -7.20 -2.51 5.74", "Ag -5.78 -3.36 8.08", "Ag -5.77 -3.33 1.00 held", "Ag -4.32 -4.16 3.35 held", "Ag -2.88 -5.02 5.72", "Ag -1.45 -0.88 8.03", "Ag -7.21 -0.83 1.00 held", "Ag -5.77 -1.66 3.35 held", "Ag -4.33 -2.51 5.73", "Ag -2.87 -3.38 8.03", "Ag -4.32 -0.83 1.00 held", "Ag -2.88 -1.66 3.35 held", "Ag -1.44 -2.52 5.72", "Ag 0.01 -3.34 8.05", "O -5.52 -3.02 10.25", "P -4.20 -2.59 10.83", "O -2.95 -3.35 10.36", "O -3.98 -1.03 10.46", "C -4.26 -2.63 12.63", "C -5.04 -1.69 13.31", "C -5.07 -1.69 14.71", "C -4.34 -2.64 15.44", "C -3.59 -3.60 14.74", "C -3.54 -3.59 13.35", "C -4.35 -2.63 16.93", "C -5.09 -3.58 17.64", "C -5.10 -3.58 19.04", "C -4.35 -2.62 19.74", "C -3.60 -1.68 19.04", "C -3.61 -1.67 17.64", "H -3.00 -0.77 10.54", "H -5.61 -0.94 12.75", "H -5.66 -0.94 15.23", "H -3.02 -4.35 15.30", "H -2.93 -4.33 12.82", "H -5.67 -4.34 17.10", "H -5.69 -4.32 19.57", "H -4.35 -2.62 20.83", "H -3.01 -0.93 19.57", "H -3.02 -0.92 17.10", "O -1.38 -5.85 10.36", "P -0.13 -5.09 10.83", "O 1.20 -5.51 10.25", "O -0.34 -3.52 10.47", "C -0.06 -5.13 12.63", "C -0.79 -6.09 13.35", "C -0.74 -6.10 14.74", "C 0.01 -5.14 15.44", "C 0.74 -4.19 14.71", "C 0.72 -4.19 13.31", "C 0.02 -5.13 16.93", "C 0.75 -6.09 17.65", "C 0.75 -6.08 19.04", "C -0.00 -5.13 19.74", "C -0.74 -4.18 19.03", "C -0.72 -4.17 17.64", "H -1.32 -3.26 10.54", "H -1.39 -6.83 12.82", "H -1.31 -6.85 15.29", "H 1.34 -3.44 15.24", "H 1.29 -3.44 12.76", "H 1.33 -6.84 17.11", "H 1.33 -6.83 19.58", "H -0.01 -5.13 20.83", "H -1.33 -3.43 19.56", "H -1.30 -3.42 17.09"]}, "run_times": ["rev-vdW-DF2 relaxation of a molecule in VASP, with the learned potential PET-MAD-S choosing the steps, 3 runs (27 atoms): 525 to 1,001 s each on 32 vCPUs (AMD EPYC).", "single points of a molecule in VASP, in rev-vdW-DF2, optB88-vdW, BEEF-vdW (27 atoms): 571 s on 32 vCPUs (AMD EPYC).", "single points of a molecule in VASP, in r²SCAN+rVV10 (27 atoms): 366 s on 32 vCPUs (AMD EPYC).", "rev-vdW-DF2 relaxation of a molecule in VASP, with the learned potential PET-MAD-S choosing the steps (2 atoms): 160 s on 8 vCPUs (AMD EPYC).", "single points of a molecule in VASP, in rev-vdW-DF2, optB88-vdW, BEEF-vdW (2 atoms): 206 s on 8 vCPUs (AMD EPYC).", "single points of a molecule in VASP, in r²SCAN+rVV10 (2 atoms): 183 s on 8 vCPUs (AMD EPYC).", "search over packings with the learned potential PET-MAD-S and D3, 12 runs (48 to 80 atoms): 248 to 704 s each on 32 vCPUs (AMD EPYC, Intel Xeon).", "rev-vdW-DF2 relaxation in VASP, with the learned potential PET-MAD-S choosing the steps, 8 runs (76 to 80 atoms): 882 to 3,714 s each on 32 vCPUs (AMD EPYC, Intel Xeon).", "rev-vdW-DF2 relaxation in VASP, with the learned potential PET-MAD-S choosing the steps, 13 runs (16 to 42 atoms): 371 to 2,925 s each on 16 vCPUs (AMD EPYC, Intel Xeon).", "single points in VASP, in rev-vdW-DF2, optB88-vdW, BEEF-vdW, 3 runs (76 to 80 atoms): 1,330 to 2,006 s each on 32 vCPUs (AMD EPYC).", "single points in VASP, in rev-vdW-DF2, optB88-vdW, BEEF-vdW, 7 runs (16 to 42 atoms): 820 to 2,158 s each on 16 vCPUs (AMD EPYC, Intel Xeon).", "single points in VASP, in r²SCAN+rVV10, 6 runs (16 to 80 atoms): 1,080 to 4,624 s each on 32 vCPUs (AMD EPYC, Intel Xeon).", "single points in VASP, in rev-vdW-DF2, with spin, 2 runs (76 to 80 atoms): 588 to 685 s each on 32 vCPUs (AMD EPYC, Intel Xeon).", "search over packings with the learned potential PET-MAD-S and D3, 6 runs (28 to 42 atoms): 164 to 347 s each on 16 vCPUs (AMD EPYC, Intel Xeon).", "single points in VASP, in rev-vdW-DF2, with spin (42 atoms): 536 s on 16 vCPUs (AMD EPYC)."]}